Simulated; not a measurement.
{"formula": "Li3MgHg2", "space_group": "P-3m1", "property": "orbital make-up of the electronic states", "method": {"name": "r²SCAN, with Löwdin's projections of the states", "program": "our DFT code", "known_error": "In our tests on 61 crystals, our DFT code and VASP agreed within 0.05 eV on a centre and 1 point on a share nine times in ten, but another choice of orbitals often changes a share by 10 to 60% of itself, and typically moves a centre by 0.1 eV, or by 0.3 for an early metal's d and 0.7 for a metal's p."}, "notes": ["Our DFT code projects the states on free atoms' orbitals, made orthogonal by Löwdin's method, and our own script averages over energy, so counts and shares are approximate.", "A shell's centre is the mean energy of the middle 80% of its filled states, over all its element's atoms, and its marks are the means around their 10% and 90% points. Its count includes its share of the bonds, so a formally empty shell has one too.", "Energies are from the Fermi level, and states are counted down to −17 eV. A shell may have gaps between its marks, so its centre is a mean and needn't be a level. Weight in a distant band can pull a mark far out, and the centre too.", "Densities of states are of both spins, and are converged to about 5%, except beside narrow peaks and in dips. Those at the Fermi level are averaged over about 0.1 eV, so beside a steep edge they take in its tail.", "These states are calculated without spin–orbit coupling, which would split Hg 5d."], "caution": "Some of these results are doubtful; see the notes after them.", "values": {"filled_shells": {"Hg 5d": {"electrons_per_atom": 10.0, "centre_eV": -7.65, "lower_mark_eV": -7.9, "upper_mark_eV": -7.3}}, "states_at_the_fermi_level_per_eV_per_atom": 0.29, "mean_states_per_eV_per_atom_in_ranges_from_the_fermi_level": {"−1.5 to 0 eV": 0.34, "−0.3 to 0 eV": 0.33, "0 to 0.3 eV": 0.27, "0 to 1.5 eV": 0.26}, "shares_at_the_fermi_level_percent": {"Hg 5d": 1, "the rest": 99}, "states_at_the_fermi_level_per_eV_per_atom_of_its_element": {"Hg 5d": 0.007}}, "structure": {"cell": {"a": 4.641, "c": 5.861}, "sites": [["Li", "1a", 0, 0, 0], ["Li", "2d", "1/3", "2/3", 0.1885], ["Mg", "1b", 0, 0, 0.5], ["Hg", "2d", "1/3", "2/3", 0.7069]], "relaxed_in": "r²SCAN", "starting_structure": "a guess, made by putting other elements into another crystal's structure, and relaxing or resizing it with learned potentials"}, "ground_state": {"method": "r²SCAN", "program": "our DFT code", "energy_above_hull_meV_per_atom": 0, "magnetic_order": "none"}, "notes_on_the_results": {"notes": ["Within 1.5 eV of the Fermi level the density of states, per eV and atom and averaged over about 0.1 eV, is highest (0.38) at −0.60 eV. Within 1.5 eV of the Fermi level it is lowest (0.21) at the upper end of that range.", "The rest of the states lies in shells that aren't named, such as most elements' outer s, or in no orbital, as between the atoms. At the Fermi level it is so large that the named shells are a poor description. Most metals' empty p shells aren't projected on, so their neighbours' counts and shares take in part of that weight."]}, "run_times": {"this_property": ["Our DFT code, r²SCAN single point with density of states (6 atoms, 486 k-points, 2,816-point k-mesh for the density of states): 29 s on 4 vCPUs (Intel Xeon)."]}}